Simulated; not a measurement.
{"title": "Ordered monolayers of R–PO(OH)₂ (R = pentafluorophenyl) on bare Mo(110)", "method": "Plane-wave PAW DFT in VASP 6.6.1, at 0 K with no vibrations. rev-vdW-DF2 relaxed the structures, and r²SCAN+rVV10, optB88-vdW and BEEF-vdW are single points on those. The three vdW-DFs use VASP's recommended PAW datasets at 500 eV, and r²SCAN+rVV10 harder ones at 600 eV. The single points have real-space projectors, a dipole correction and on a metal a finer mesh of k-points than the relaxations. Smearing is Gaussian, of 0.15 eV on a metal and otherwise 0.03, and energies are extrapolated to none. At each density, rigid molecules with extended chains were packed from random starts, the learned potential PET-MAD-S with D3 relaxed and varied the best of those, and DFT relaxed the lowest few. The free molecule is the lowest of up to four conformers, with its chain extended. A second search on the potential began from the lowest arrangements of the heads and their protons that it had found with ethyl tails. Where a layer seemed to lie too high it had a further start, which was built from a like layer with another tail or on a like face, or came from a longer search on the potential. Further searches started with a ring lying flat on the face, and at each density also with an upright molecule beside it. That one had to stay bound to the face.", "known_errors": "This kind of calculation missed our marks against measured monolayers, each of which was compared at its measured density, or else at the one with the lowest energy per molecule. For 33 layers the change of work function was off by 0.5 to 0.6 eV (69 to 87%, by the functional), mostly too negative, which is about as poor as guessing one value. Only 8 of those were measured from a clean face, and there rev-vdW-DF2 was off by 0.4 eV (56%). The tilts of 22 were off by 23° (109%), mostly too large. The thicknesses of 13 were off by 18%, and the densities of 18 by 19%, both mostly too small. The energies are unchecked. A second, harder search of 55 random layers found a packing over 0.1 eV lower for 3 of them, by up to 0.3 eV (16%). It moved their changes of work function, which depend strongly on the packing, by about 0.14 eV (12%) on average, and by up to 1.6 eV. Finer k-points moved 16 layers' energies by at most 0.02 eV (0.3% on average). The layer is a perfect crystal with at most three molecules in its cell, on a flat face. So small a cell can space the heads unevenly, which overstates a layer's crowding. A real layer has disordered chains, domains and pinholes, and may rebuild the face, as thiolates do on Cu, Ag and Au by binding adatoms. The search started from the stated form of the head, with acidic protons free to move, so another form may be lower. No barrier to forming the layer, or to its falling apart, was calculated. The energies leave out the entropy that a gas loses on binding, and any solvent, so they don't by themselves say which density forms. ", "face": {"name": "bare Mo(110)", "made": "The slab was cut from the bulk crystal, with 4 atomic layers. The lowest 2 are held at the bulk's places. It keeps the lattice constants of r²SCAN+rVV10, and was relaxed again in each layer's own cell."}, "molecule": {"formula": "C₆H₂F₅O₃P", "smiles": "OP(=O)(O)c1c(F)c(F)c(F)c(F)c1F", "R": "pentafluorophenyl"}, "equation": "R–PO(OH)₂ → RPO₃H* + ½ H₂", "notation": "* marks what is on the face, and a negative energy is downhill from the clean face and the gas. A tilt is from the face's normal, and the thickness runs from the clean face's highest atom to each molecule's highest, both other than H, and is averaged over the cell's molecules. The change of work function is that of the vacuum level over the face, against that under the slab.", "layers": [{"molecules_per_nm²": 4.09, "area_per_molecule_Å²": 24.5, "molecules_in_the_cell": 2, "k_points": "5×8", "energy_of_the_equation_per_molecule_eV": {"rev-vdW-DF2": -3.21, "r²SCAN+rVV10": -3.49, "optB88-vdW": -3.53, "BEEF-vdW": -2.73}, "energy_per_area_in_rev-vdW-DF2_eV_per_nm²": -13.1, "change_of_work_function_eV": {"rev-vdW-DF2": -0.79, "r²SCAN+rVV10": -0.93, "optB88-vdW": -0.73, "BEEF-vdW": -0.59}, "work_function_of_the_clean_slab_eV": {"rev-vdW-DF2": 4.84, "r²SCAN+rVV10": 4.77, "optB88-vdW": 4.85, "BEEF-vdW": 4.79}, "tilt_of_each_tail_degrees": [5, 5], "thickness_Å": 8.7, "each_molecule's_bonds_to_the_face_Å": ["O–Mo 2.18, O–Mo 2.26, O–Mo 2.29", "O–Mo 2.19, O–Mo 2.24, O–Mo 2.49"], "packings_relaxed_with_the_potential": 239, "DFT's_other_packings_above_it_eV_per_molecule": [0.03, 0.03]}, {"molecules_per_nm²": 3.58, "area_per_molecule_Å²": 28.0, "molecules_in_the_cell": 2, "k_points": "5×6", "energy_of_the_equation_per_molecule_eV": {"rev-vdW-DF2": -3.08, "r²SCAN+rVV10": -3.31, "optB88-vdW": -3.35, "BEEF-vdW": -2.65}, "energy_per_area_in_rev-vdW-DF2_eV_per_nm²": -11.0, "change_of_work_function_eV": {"rev-vdW-DF2": -0.8, "r²SCAN+rVV10": -0.96, "optB88-vdW": -0.76, "BEEF-vdW": -0.61}, "work_function_of_the_clean_slab_eV": {"rev-vdW-DF2": 4.82, "r²SCAN+rVV10": 4.75, "optB88-vdW": 4.84, "BEEF-vdW": 4.78}, "tilt_of_each_tail_degrees": [14, 6], "thickness_Å": 8.6, "each_molecule's_bonds_to_the_face_Å": ["O–Mo 2.30, O–Mo 2.34, O–Mo 2.36, O–Mo 2.43", "O–Mo 2.21, O–Mo 2.27, O–Mo 2.48"], "packings_relaxed_with_the_potential": 236, "DFT's_other_packings_above_it_eV_per_molecule": [0.0, 0.0, 0.03, 0.09]}, {"molecules_per_nm²": 2.86, "area_per_molecule_Å²": 34.9, "molecules_in_the_cell": 2, "k_points": "6×4", "energy_of_the_equation_per_molecule_eV": {"rev-vdW-DF2": -3.18, "r²SCAN+rVV10": -3.5, "optB88-vdW": -3.28, "BEEF-vdW": -2.2}, "energy_per_area_in_rev-vdW-DF2_eV_per_nm²": -9.1, "change_of_work_function_eV": {"rev-vdW-DF2": -0.19, "r²SCAN+rVV10": -0.27, "optB88-vdW": -0.12, "BEEF-vdW": 0.03}, "work_function_of_the_clean_slab_eV": {"rev-vdW-DF2": 4.84, "r²SCAN+rVV10": 4.77, "optB88-vdW": 4.85, "BEEF-vdW": 4.8}, "tilt_of_each_tail_degrees": [92, 13], "thickness_Å": 6.4, "each_molecule's_bonds_to_the_face_Å": ["O–Mo 2.08, O–Mo 2.09, C–Mo 2.13, C–Mo 2.25, C–Mo 2.27, C–Mo 2.28, C–Mo 2.38, C–Mo 2.38, C–Mo 2.45, C–Mo 2.67, C–Mo 2.70", "O–Mo 2.08, O–Mo 2.12, O–Mo 2.41"], "packings_relaxed_with_the_potential": 217, "DFT's_other_packings_above_it_eV_per_molecule": [0.15], "doubts": ["Some of these results are doubtful; see the notes after them."], "notes_on_the_results": {"doubts": ["A ring has leant over, and binds the metal through its own carbons, so its values are unlike an upright layer's, which in BEEF-vdW is often the lower."]}}], "between_the_densities": {"molecules_per_nm²_with_the_lowest_energy_per_molecule": {"rev-vdW-DF2": 4.09, "r²SCAN+rVV10": 2.86, "optB88-vdW": 4.09, "BEEF-vdW": 4.09}, "one_density_is_within_0.05_eV_of_the_lowest_in_every_method": true, "energy_of_each_added_molecule_eV": {"from 2.86 to 3.58 per nm²": {"rev-vdW-DF2": -2.7, "r²SCAN+rVV10": -2.5, "optB88-vdW": -3.6, "BEEF-vdW": -4.4}, "from 3.58 to 4.09 per nm²": {"rev-vdW-DF2": -4.1, "r²SCAN+rVV10": -4.7, "optB88-vdW": -4.8, "BEEF-vdW": -3.3}}, "note": "An added molecule's energy is a small difference between two layers, which magnifies their errors several times."}, "structure_of_one_layer": {"molecules_per_nm²": 3.58, "cell_Å": [[6.353, 5.134, 0.0], [-4.538, 5.134, 0.0], [0.0, 0.0, 36.0]], "atoms_Å": ["Mo 0.91 1.28 1.00 held", "Mo 1.82 2.57 3.22 held", "Mo 2.73 3.84 5.47", "Mo 3.57 5.15 7.59", "Mo 0.00 3.85 1.00 held", "Mo 0.91 5.13 3.22 held", "Mo 1.81 6.43 5.44", "Mo 2.73 7.70 7.55", "Mo -0.91 6.42 1.00 held", "Mo 0.00 7.70 3.22 held", "Mo 0.90 8.99 5.46", "Mo 0.04 -0.02 7.65", "Mo 2.72 3.85 1.00 held", "Mo 3.63 5.13 3.22 held", "Mo 4.54 6.40 5.45", "Mo -0.94 2.52 7.53", "Mo 1.82 6.42 1.00 held", "Mo 2.72 7.70 3.22 held", "Mo -2.73 3.86 5.47", "Mo -1.82 5.18 7.66", "Mo 0.91 8.98 1.00 held", "Mo 0.00 0.00 3.22 held", "Mo 0.93 1.28 5.46", "Mo 1.88 2.55 7.67", "Mo 4.54 6.42 1.00 held", "Mo -0.91 2.57 3.22 held", "Mo 0.00 3.85 5.46", "Mo 0.88 5.12 7.55", "Mo -2.72 3.85 1.00 held", "Mo -1.82 5.13 3.22 held", "Mo -0.92 6.41 5.46", "Mo 0.03 7.74 7.64", "O -0.28 4.91 9.52", "P 0.18 3.63 10.24", "O 1.60 3.15 9.94", "O -0.88 2.49 9.87", "C -0.00 3.91 12.01", "C -1.20 4.46 12.50", "F -2.22 4.72 11.65", "C -1.39 4.74 13.85", "F -2.56 5.27 14.27", "C -0.38 4.46 14.76", "F -0.55 4.73 16.06", "C 0.82 3.90 14.32", "F 1.81 3.63 15.19", "C 0.99 3.63 12.96", "F 2.18 3.08 12.60", "H -0.61 1.50 10.04", "O 1.50 10.28 9.89", "P 0.44 9.27 10.36", "O 0.45 7.86 9.81", "O -0.97 9.98 10.05", "C 0.60 9.19 12.16", "C 0.33 10.32 12.94", "F -0.07 11.48 12.34", "C 0.46 10.34 14.32", "F 0.21 11.46 15.02", "C 0.89 9.18 14.98", "F 1.04 9.18 16.31", "C 1.17 8.04 14.24", "F 1.60 6.92 14.87", "C 1.03 8.05 12.85", "F 1.34 6.90 12.20", "H -1.76 9.32 10.10"]}, "run_times": ["rev-vdW-DF2 relaxation of a molecule in VASP, with the learned potential PET-MAD-S choosing the steps, 3 runs (17 atoms): 539 to 805 s each on 32 vCPUs (AMD EPYC).", "single points of a molecule in VASP, in rev-vdW-DF2, optB88-vdW, BEEF-vdW (17 atoms): 425 s on 32 vCPUs (AMD EPYC).", "single points of a molecule in VASP, in r²SCAN+rVV10 (17 atoms): 292 s on 32 vCPUs (AMD EPYC).", "rev-vdW-DF2 relaxation of a molecule in VASP, with the learned potential PET-MAD-S choosing the steps (2 atoms): 160 s on 8 vCPUs (AMD EPYC).", "single points of a molecule in VASP, in rev-vdW-DF2, optB88-vdW, BEEF-vdW (2 atoms): 206 s on 8 vCPUs (AMD EPYC).", "single points of a molecule in VASP, in r²SCAN+rVV10 (2 atoms): 183 s on 8 vCPUs (AMD EPYC).", "search over packings with the learned potential PET-MAD-S and D3, 15 runs (52 to 72 atoms): 261 to 964 s each on 32 vCPUs (AMD EPYC, Intel Xeon).", "rev-vdW-DF2 relaxation in VASP, with the learned potential PET-MAD-S choosing the steps, 11 runs (60 to 72 atoms): 1,478 to 10,518 s each on 32 vCPUs (AMD EPYC, Intel Xeon).", "rev-vdW-DF2 relaxation in VASP, with the learned potential PET-MAD-S choosing the steps, 13 runs (20 to 40 atoms): 899 to 5,384 s each on 16 vCPUs (AMD EPYC, Intel Xeon).", "single points in VASP, in rev-vdW-DF2, optB88-vdW, BEEF-vdW, 4 runs (60 to 72 atoms): 3,491 to 4,135 s each on 32 vCPUs (AMD EPYC, Intel Xeon).", "single points in VASP, in r²SCAN+rVV10, 6 runs (28 to 72 atoms): 3,408 to 8,179 s each on 32 vCPUs (AMD EPYC, Intel Xeon).", "single points in VASP, in rev-vdW-DF2, with spin, 3 runs (60 to 72 atoms): 967 to 1,344 s each on 32 vCPUs (AMD EPYC, Intel Xeon).", "single points in VASP, in rev-vdW-DF2, optB88-vdW, BEEF-vdW, 6 runs (20 to 40 atoms): 3,054 to 5,834 s each on 16 vCPUs (AMD EPYC, Intel Xeon).", "search over packings with the learned potential PET-MAD-S and D3, 7 runs (32 to 36 atoms): 183 to 487 s each on 16 vCPUs (AMD EPYC, Intel Xeon)."]}